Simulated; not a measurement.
{"material": "P-3m1 Sb₂Te(0001) on P6₃/mmc GaS(0001)", "family": "metals on semiconductors and insulators", "design": {"substrate": "GaS", "film": "Sb2Te", "fit": 1}, "method": "One abrupt interface between two stoichiometric slabs in vacuum, at 0 K, with the film strained to the substrate. Indices are on the axes of each space group's standard setting. Each crystal was relaxed beforehand in r²SCAN+rVV10 in VASP. The learned potential PET-MAD ranked its faces and endings, and with D3 chose the arrangement, and but for magnetic metals and some other magnets set the film's thinning and inner displacements and each slab's far face, which DFT holds as they are. r²SCAN+rVV10 in our DFT code (PAW, 480 eV, dipole correction) relaxed up to 6 Å on each side of the interface, and the same atoms of each slab alone, for up to three pairs of endings. The values are those of the pair with the highest work of separation less the cost of its two cuts, which is the potential's less what the bare slabs gain in DFT. Band edges are those of the unstrained bulk crystals in HSE06, plus any spin–orbit shift from r²SCAN in VASP, lined up by the atoms' potentials in each slab's middle, and followed to the interface along any field there.", "check_against_measurements": {"summary": "The barriers were compared with published measurements on 249 pairs, whatever face was measured and with a pair's two barriers related by its measured gap, and were 0.45 eV off for electrons and 0.53 for holes (root mean square), with the largest misses on wide gaps. Their differences between two substrates under one metal beat predicting none, though for electrons only narrowly without the gaps of over 5 eV, but those between two metals on one substrate didn't: they were 0.44 eV off against 0.38, though 70% of those measured at 0.2 eV or more had the right sign. The works were compared with those of 62 pairs, mostly from liquid drops on ceramics or glass and then raised by 28% (the median by which the solid metals' calculated surface energies exceed their liquids' measured surface tensions), and were 0.76 J/m² too high on average, most of all on nitrides, SiC and diamond, and their differences were worse than predicting none (1.04 against 0.54 J/m²). The dipole is unchecked. Where two metals' barriers were calculated to differ by 0.65 eV or more, the measured difference was typically a third of that, so a ranking of metals is the calculation's, and may not hold in real contacts. The 25 electron barriers that were calculated at 0.6 eV or less, with 1.5 eV or more for holes, were 0.5 eV too low on average. About a fifth of the library was added after this comparison: most of its magnets, ordered alloys and semimetals, every crystal of over 24 atoms, and those with Pr, Nd or a noble gas. Eleven electron barriers with those metals, seven of them Cr's, were then 0.77 eV off, or 0.43 without Cr on BN, which was 2.2 eV too low. Three more were stopped unfinished.", "properties": {"electron barrier": {"bar": "missed, with an error in a change of substrate of 0.63 eV, against a bar of 0.40 and 1.31 for predicting no change", "least_change_taken_as_resolved": "0.65 eV"}, "hole barrier": {"bar": "missed, with an error in a change of substrate of 0.80 eV, against a bar of 0.40 and 1.71 for predicting no change", "least_change_taken_as_resolved": "0.8 eV"}}, "failed": {"a barrier's change between two metals on one substrate": "an error of 0.44 eV, against a bar of 0.40 and 0.38 for predicting no change", "work of separation": "an error in a change of 1.04 J/m², against a bar of 0.45 and 0.54 for predicting no change"}}, "known_limit": "Against measurements of liquid metals on crystals with a gap, this method's works of separation did worse than predicting no change. They are those of ideal, clean faces, and can be many times the measured ones, above all on diamond, SiC and nitrides.", "warnings": ["Nothing tests how far the two crystals would react in time, or whether this interface could be grown. Other faces, endings or oxygen contents can give very different values."], "caution": "Some of these results are doubtful; see the notes after them.", "substrate": {"formula": "GaS", "space_group": "P6_3/mmc", "lattice_lengths_A": [3.578, 3.578, 15.471], "face": "(0001)", "cells_in_the_ending": 1, "outer_planes_before_relaxing": "S, Ga at 1.1 Å", "on_the_relaxed_bare_face": "each element's outermost atom lies at a depth of 0.0 Å for S and 1.1 Å for Ga", "hse06_gap_eV": 2.28, "r2scan_rvv10_gap_without_spin_orbit_coupling_eV": 1.82, "spin_orbit_coupling_included": true, "bare_ionisation_energy_eV": 6.06, "bare_electron_affinity_eV": 3.79}, "film": {"formula": "Sb2Te", "space_group": "P-3m1", "lattice_lengths_A": [4.316, 4.316, 17.768], "face": "(0001)", "cells_in_the_ending": 1, "outer_planes_before_relaxing": "Te, Sb at 1.7 Å", "on_the_relaxed_bare_face": "each element's outermost atom lies at a depth of 0.0 Å for Te and 1.7 Å for Sb", "note": "The lattice lengths are the unstrained crystal's, and the bare levels the strained film's.", "bare_work_function_eV": 3.98}, "fit": "3 cells of Sb₂Te(0001) on 4 of GaS(0001), with [01-10] along [11-20], in 44.4 Å² and 75 atoms; the film is strained by −4.3% and −4.3% in the plane and +6.6% along its normal", "values": {"electron_barrier_eV": 0.24, "hole_barrier_eV": 2.04, "work_of_separation_J_per_m2": 0.23, "shortest_distance_across_A": 3.67, "interface_dipole_eV": -0.05}, "standard_errors": {"work_of_separation_J_per_m2": 0.01, "electron_barrier_eV": 0.01, "hole_barrier_eV": 0.01, "interface_dipole_eV": 0.02, "shortest_distance_across_A": 0.01}, "definitions": {"electron_barrier_eV": "The substrate's conduction edge less the Fermi level.", "hole_barrier_eV": "The Fermi level less the substrate's valence edge.", "work_of_separation_J_per_m2": "The energy to part the interface into two relaxed slabs, with the film still strained.", "shortest_distance_across_A": "The shortest distance between an atom of the substrate and one of the film.", "interface_dipole_eV": "How far joining raises the film's levels against the substrate's, from where a common vacuum level puts them.", "standard_errors": "Rough allowances for tied endings, a field in a slab, charge in r²SCAN's bands or a semimetal's gap on the k-mesh. They aren't statistical, and leave out the method's own error."}, "search": ["the learned potential PET-MAD, with D3's dispersion, relaxed 32 placings of 2 pairs of endings, and has a work of separation of 0.25 J/m² for this one", "GaS ends, before relaxing and in one cell of its face, in S, Ga at 1.1 Å", "Sb₂Te ends, before relaxing and in one cell of its face, in Te, Sb at 1.7 Å"], "other_endings": ["in the same DFT with Sb₂Te ending in Sb, Sb at 1.5 Å, which ranks 0.01 J/m² behind: electron barrier 0.21 eV, hole barrier 2.06 eV, dipole −0.01 eV and work of separation 0.21 J/m², with a bare work function of 3.99 eV for Sb₂Te and Sb–S nearest across (its joined cell's furthest atom, of Sb, moved 0.10 Å; less sure, for charge in r²SCAN's own bands)", "another pair of endings ties with the first, in this ranking or in the potential's alone, so its values could have come first"], "bonding": "shortest distance across 3.67 Å (Te–S, the film's atom first); contacts within 1.17 times their covalent radii and 0.7 Å of both atoms' shortest: none", "structure": {"cell_A": [[7.157, 0.0, 0.0], [-3.578, 6.198, 0.0], [0.0, 0.0, 53.76]], "symbols": "S Ga Ga S S Ga Ga S S Ga Ga S S Ga Ga S S Ga Ga S S Ga Ga S S Ga Ga S S Ga Ga S S Ga Ga S S Ga Ga S S Ga Ga S S Ga Ga S Sb Sb Sb Sb Te Sb Te Sb Te Sb Sb Sb Sb Te Sb Te Sb Te Sb Sb Sb Sb Te Sb Te Sb Te", "substrate_atoms": 48, "positions_from_the_learned_potential_A": [[0.0, 2.07, 7.09], [1.79, 1.04, 8.17], [1.79, 1.03, 10.62], [0.0, 2.07, 11.69], [1.79, 1.03, 14.84], [0.0, 2.07, 15.92], [0.0, 2.07, 18.36], [1.79, 1.03, 19.43], [0.0, 2.07, 22.58], [1.79, 1.04, 23.65], [1.79, 1.04, 26.1], [0.01, 2.07, 27.2], [-1.79, 5.17, 7.09], [-0.0, 4.13, 8.17], [0.0, 4.13, 10.62], [-1.79, 5.16, 11.69], [0.0, 4.13, 14.84], [-1.79, 5.16, 15.92], [-1.79, 5.16, 18.36], [0.0, 4.13, 19.43], [-1.79, 5.16, 22.58], [-0.0, 4.13, 23.65], [-0.01, 4.13, 26.1], [-1.8, 5.17, 27.17], [3.58, 2.07, 7.09], [5.37, 1.04, 8.17], [5.37, 1.03, 10.62], [3.58, 2.07, 11.69], [5.37, 1.03, 14.84], [3.58, 2.07, 15.92], [3.58, 2.07, 18.36], [5.37, 1.03, 19.43], [3.58, 2.07, 22.58], [5.37, 1.03, 23.65], [5.39, 1.02, 26.1], [3.6, 2.06, 27.16], [1.79, 5.17, 7.09], [3.58, 4.13, 8.17], [3.58, 4.13, 10.62], [1.79, 5.16, 11.69], [3.58, 4.13, 14.84], [1.79, 5.16, 15.92], [1.79, 5.16, 18.36], [3.58, 4.13, 19.43], [1.79, 5.16, 22.58], [3.58, 4.13, 23.65], [3.58, 4.13, 26.09], [1.79, 5.15, 27.19], [1.44, 0.29, 46.67], [3.82, 4.42, 45.07], [6.21, 0.29, 42.63], [1.44, 0.29, 41.03], [3.82, 4.41, 38.23], [6.21, 0.28, 36.46], [1.44, 0.28, 34.44], [3.83, 4.42, 32.38], [6.22, 0.29, 30.63], [5.02, 2.35, 46.67], [3.82, 0.29, 45.07], [2.63, 2.35, 42.63], [5.02, 2.36, 41.03], [3.82, 0.28, 38.23], [2.63, 2.35, 36.46], [5.01, 2.35, 34.45], [3.83, 0.28, 32.38], [2.61, 2.36, 30.64], [1.44, 4.42, 46.67], [0.25, 2.35, 45.07], [-0.95, 4.42, 42.63], [1.44, 4.42, 41.03], [0.25, 2.35, 38.23], [-0.95, 4.41, 36.46], [1.44, 4.42, 34.44], [0.25, 2.35, 32.4], [-0.93, 4.4, 30.64]], "relaxed_positions_A": [[0.0, 2.07, 7.09], [1.79, 1.04, 8.17], [1.79, 1.03, 10.62], [0.0, 2.07, 11.69], [1.79, 1.03, 14.84], [0.0, 2.07, 15.92], [0.0, 2.07, 18.36], [1.79, 1.03, 19.43], [0.0, 2.07, 22.58], [1.79, 1.04, 23.65], [1.79, 1.04, 26.09], [0.0, 2.07, 27.18], [-1.79, 5.17, 7.09], [-0.0, 4.13, 8.17], [0.0, 4.13, 10.62], [-1.79, 5.16, 11.69], [0.0, 4.13, 14.84], [-1.79, 5.16, 15.92], [-1.79, 5.16, 18.36], [0.0, 4.13, 19.43], [-1.79, 5.16, 22.58], [-0.0, 4.13, 23.65], [-0.01, 4.13, 26.09], [-1.8, 5.17, 27.15], [3.58, 2.07, 7.09], [5.37, 1.04, 8.17], [5.37, 1.03, 10.62], [3.58, 2.07, 11.69], [5.37, 1.03, 14.84], [3.58, 2.07, 15.92], [3.58, 2.07, 18.36], [5.37, 1.03, 19.43], [3.58, 2.07, 22.58], [5.37, 1.03, 23.65], [5.38, 1.02, 26.09], [3.6, 2.06, 27.15], [1.79, 5.17, 7.09], [3.58, 4.13, 8.17], [3.58, 4.13, 10.62], [1.79, 5.16, 11.69], [3.58, 4.13, 14.84], [1.79, 5.16, 15.92], [1.79, 5.16, 18.36], [3.58, 4.13, 19.43], [1.79, 5.16, 22.58], [3.58, 4.13, 23.65], [3.57, 4.13, 26.08], [1.78, 5.15, 27.17], [1.44, 0.29, 46.71], [3.82, 4.42, 45.11], [6.21, 0.29, 42.67], [1.44, 0.29, 41.07], [3.83, 4.42, 38.27], [6.21, 0.28, 36.49], [1.44, 0.28, 34.46], [3.82, 4.42, 32.41], [6.22, 0.3, 30.66], [5.02, 2.35, 46.71], [3.82, 0.29, 45.11], [2.63, 2.36, 42.67], [5.02, 2.36, 41.07], [3.83, 0.28, 38.27], [2.63, 2.35, 36.49], [5.01, 2.35, 34.46], [3.83, 0.28, 32.41], [2.61, 2.35, 30.67], [1.44, 4.42, 46.71], [0.25, 2.36, 45.11], [-0.95, 4.42, 42.67], [1.44, 4.42, 41.07], [0.25, 2.35, 38.27], [-0.94, 4.42, 36.49], [1.44, 4.42, 34.46], [0.25, 2.35, 32.42], [-0.93, 4.4, 30.67]], "largest_force_eV_per_A": 0.017}, "notes_on_the_results": {"warnings": ["Sb₂Te has few states at its Fermi level, which its faces, strain or doping can therefore move, and it's calculated without spin–orbit coupling."]}, "run_times": ["structure search with the learned potential PET-MAD and D3 (75 atoms): 130 s on 16 vCPUs (AMD EPYC).", "r²SCAN+rVV10 potentials and edges of a bulk crystal in our DFT code (8 atoms): 5 s on 16 vCPUs (AMD EPYC).", "HSE06 band edges of a bulk crystal in our DFT code (8 atoms): 5 s on 16 vCPUs (AMD EPYC).", "r²SCAN+rVV10 relaxation of a slab in our DFT code, 5 runs (27 to 75 atoms): 20 to 488 s each on 16 vCPUs (AMD EPYC, Intel Xeon).", "r²SCAN+rVV10 single point of a slab in our DFT code, 2 runs (75 atoms): 322 to 389 s each on 60 vCPUs (Intel Xeon).", "r²SCAN+rVV10 single point of a slab in our DFT code, 3 runs (27 to 48 atoms): 108 to 152 s each on 16 vCPUs (Intel Xeon)."]}